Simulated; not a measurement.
{"material": "Fm-3m Ir(110) on Ia-3 Sc₂O₃(110)", "family": "metals on semiconductors and insulators", "design": {"substrate": "Sc2O3", "film": "Ir", "fit": 1}, "method": "One abrupt interface between two stoichiometric slabs in vacuum, at 0 K, with the film strained to the substrate. Indices are on the axes of each space group's standard setting. Each crystal was relaxed beforehand in r²SCAN+rVV10 in VASP. The learned potential PET-MAD ranked its faces and endings, and with D3 chose the arrangement, and but for magnetic metals and some other magnets set the film's thinning and inner displacements and each slab's far face, which DFT holds as they are. r²SCAN+rVV10 in our DFT code (PAW, 480 eV, dipole correction) relaxed up to 6 Å on each side of the interface, and the same atoms of each slab alone, for up to three pairs of endings. The values are those of the pair with the highest work of separation less the cost of its two cuts, which is the potential's less what the bare slabs gain in DFT. Band edges are those of the unstrained bulk crystals in HSE06, plus any spin–orbit shift from r²SCAN in VASP, lined up by the atoms' potentials in each slab's middle, and followed to the interface along any field there.", "check_against_measurements": {"summary": "The barriers were compared with published measurements on 249 pairs, whatever face was measured and with a pair's two barriers related by its measured gap, and were 0.45 eV off for electrons and 0.53 for holes (root mean square), with the largest misses on wide gaps. Their differences between two substrates under one metal beat predicting none, though for electrons only narrowly without the gaps of over 5 eV, but those between two metals on one substrate didn't: they were 0.44 eV off against 0.38, though 70% of those measured at 0.2 eV or more had the right sign. The works were compared with those of 62 pairs, mostly from liquid drops on ceramics or glass and then raised by 28% (the median by which the solid metals' calculated surface energies exceed their liquids' measured surface tensions), and were 0.76 J/m² too high on average, most of all on nitrides, SiC and diamond, and their differences were worse than predicting none (1.04 against 0.54 J/m²). The dipole is unchecked. Where two metals' barriers were calculated to differ by 0.65 eV or more, the measured difference was typically a third of that, so a ranking of metals is the calculation's, and may not hold in real contacts. The 25 electron barriers that were calculated at 0.6 eV or less, with 1.5 eV or more for holes, were 0.5 eV too low on average. About a fifth of the library was added after this comparison: most of its magnets, ordered alloys and semimetals, every crystal of over 24 atoms, and those with Pr, Nd or a noble gas. Eleven electron barriers with those metals, seven of them Cr's, were then 0.77 eV off, or 0.43 without Cr on BN, which was 2.2 eV too low. Three more were stopped unfinished.", "properties": {"electron barrier": {"bar": "missed, with an error in a change of substrate of 0.63 eV, against a bar of 0.40 and 1.31 for predicting no change", "least_change_taken_as_resolved": "0.65 eV"}, "hole barrier": {"bar": "missed, with an error in a change of substrate of 0.80 eV, against a bar of 0.40 and 1.71 for predicting no change", "least_change_taken_as_resolved": "0.8 eV"}}, "failed": {"a barrier's change between two metals on one substrate": "an error of 0.44 eV, against a bar of 0.40 and 0.38 for predicting no change", "work of separation": "an error in a change of 1.04 J/m², against a bar of 0.45 and 0.54 for predicting no change"}}, "known_limit": "Against measurements of liquid metals on crystals with a gap, this method's works of separation did worse than predicting no change. They are those of ideal, clean faces, and can be many times the measured ones, above all on diamond, SiC and nitrides.", "warnings": ["Only those faces of Sc₂O₃ that have small cells were tried, so it may have one of lower energy.", "Nothing tests how far the two crystals would react in time, or whether this interface could be grown. Other faces, endings or oxygen contents can give very different values."], "substrate": {"formula": "Sc2O3", "space_group": "Ia-3", "lattice_lengths_A": [9.841, 9.841, 9.841], "face": "(110)", "cells_in_the_ending": 1, "outer_planes_before_relaxing": "Sc₃O₃, ScO₃ at 0.4 Å, ScO₃ at 1.8 Å, Sc₃O₂ at 2.1 Å", "on_the_relaxed_bare_face": "each element's outermost atom lies at a depth of 0.0 Å for O and 0.1 Å for Sc", "hse06_gap_eV": 5.69, "r2scan_rvv10_gap_without_spin_orbit_coupling_eV": 4.42, "spin_orbit_coupling_included": false, "bare_ionisation_energy_eV": 6.5, "bare_electron_affinity_eV": 0.82}, "film": {"formula": "Ir", "space_group": "Fm-3m", "lattice_lengths_A": [3.833, 3.833, 3.833], "face": "(110)", "cells_in_the_ending": 1, "outer_planes_before_relaxing": "Ir, Ir at 1.4 Å, Ir at 2.7 Å", "note": "The lattice lengths are the unstrained crystal's, and the bare levels the strained film's.", "bare_work_function_eV": 4.88}, "fit": "6 cells of Ir(110) on 1 of Sc₂O₃(110), with [1-10] along [1-1-1], in 68.5 Å² and 174 atoms; the film is strained by +4.8% and +4.8% in the plane and −1.9% along its normal", "values": {"electron_barrier_eV": 2.52, "hole_barrier_eV": 3.16, "work_of_separation_J_per_m2": 2.02, "shortest_distance_across_A": 2.11, "interface_dipole_eV": 1.54}, "standard_errors": {"work_of_separation_J_per_m2": 0.03, "electron_barrier_eV": 0.02, "hole_barrier_eV": 0.02, "interface_dipole_eV": 0.06, "shortest_distance_across_A": 0.01}, "definitions": {"electron_barrier_eV": "The substrate's conduction edge less the Fermi level.", "hole_barrier_eV": "The Fermi level less the substrate's valence edge.", "work_of_separation_J_per_m2": "The energy to part the interface into two relaxed slabs, with the film still strained.", "shortest_distance_across_A": "The shortest distance between an atom of the substrate and one of the film.", "interface_dipole_eV": "How far joining raises the film's levels against the substrate's, from where a common vacuum level puts them.", "standard_errors": "Rough allowances for tied endings, a field in a slab, charge in r²SCAN's bands or a semimetal's gap on the k-mesh. They aren't statistical, and leave out the method's own error."}, "search": ["the learned potential PET-MAD, with D3's dispersion, relaxed 32 placings of 2 pairs of endings, and has a work of separation of 1.95 J/m² for this one", "Sc₂O₃ ends, before relaxing and in one cell of its face, in Sc₃O₃, ScO₃ at 0.4 Å, ScO₃ at 1.8 Å, Sc₃O₂ at 2.1 Å"], "other_endings": ["in the same DFT with Sc₂O₃ ending in ScO₃, Sc₃O₂ at 0.4 Å, O at 0.6 Å, Sc₃O₃ at 2.0 Å, which ranks 0.07 J/m² behind: electron barrier 2.49 eV, hole barrier 3.20 eV, dipole +1.42 eV and work of separation 1.95 J/m², with a bare ionisation energy of 6.65 eV for Sc₂O₃ and Ir–O nearest across (its joined cell's furthest atom, of Sc, moved 0.42 Å)", "another pair of endings ties with the first, in this ranking or in the potential's alone, so its values could have come first"], "bonding": "shortest distance across 2.11 Å (Ir–O, the film's atom first); contacts within 1.17 times their covalent radii and 0.7 Å of both atoms' shortest: Ir–O 7.3 per nm² at 2.11–2.20 Å, Ir–Sc 10.2 per nm² at 2.67–3.39 Å", "structure": {"cell_A": [[8.523, 0.0, 0.0], [-2.841, 8.035, 0.0], [0.0, 0.0, 44.8]], "symbols": "O Sc O O Sc Sc O Sc O O Sc O O O Sc Sc O O O Sc O Sc O O Sc Sc O Sc O O Sc O O O Sc Sc O O O Sc O Sc O O Sc Sc O Sc O O Sc O O O Sc Sc O O O Sc O Sc O O Sc Sc O Sc O O Sc O O O Sc Sc O O O Sc O Sc O O Sc Sc O Sc O O Sc O O O Sc Sc O O O Sc O Sc O O Sc Sc O Sc O O Sc O O O Sc Sc O O O Sc Ir Ir Ir Ir Ir Ir Ir Ir Ir Ir Ir Ir Ir Ir Ir Ir Ir Ir Ir Ir Ir Ir Ir Ir Ir Ir Ir Ir Ir Ir Ir Ir Ir Ir Ir Ir Ir Ir Ir Ir Ir Ir Ir Ir Ir Ir Ir Ir Ir Ir Ir Ir Ir Ir", "substrate_atoms": 120, "positions_from_the_learned_potential_A": [[5.07, 3.94, 6.52], [1.15, 2.23, 6.78], [7.68, 1.97, 6.61], [2.6, 6.44, 6.74], [1.4, 8.0, 6.96], [7.05, 4.0, 6.95], [3.16, 1.71, 6.76], [4.49, 5.79, 7.11], [-1.93, 6.01, 7.11], [0.7, 4.11, 7.09], [4.39, 2.84, 8.12], [0.42, 7.02, 8.35], [0.93, 1.19, 8.43], [5.23, 0.88, 8.41], [7.3, 1.27, 8.51], [1.64, 5.3, 8.43], [4.75, 7.26, 8.67], [6.46, 3.25, 8.71], [3.64, 4.73, 8.66], [-1.66, 7.12, 8.76], [0.83, 4.02, 9.92], [4.04, 0.14, 10.05], [3.5, 2.23, 9.99], [6.35, 5.68, 10.2], [1.42, 2.01, 10.29], [4.25, 6.02, 10.28], [2.17, 6.35, 10.32], [-1.21, 3.86, 10.51], [7.85, 1.78, 10.52], [-0.8, 8.02, 10.59], [1.62, 4.88, 11.74], [4.86, 7.31, 11.82], [4.86, 0.72, 11.83], [3.78, 4.79, 11.9], [4.06, 2.73, 11.99], [-1.62, 6.74, 11.99], [6.09, 3.15, 12.08], [1.9, 2.82, 12.14], [-0.41, 5.01, 12.15], [6.9, 1.15, 12.23], [-0.67, 7.93, 13.4], [4.06, 6.17, 13.48], [1.9, 5.99, 13.48], [-0.41, 2.16, 13.65], [-1.42, 4.02, 13.73], [4.26, 0.0, 13.73], [6.09, 5.88, 13.8], [1.62, 1.87, 13.97], [3.78, 2.05, 13.97], [6.35, 0.1, 14.05], [-1.22, 6.89, 15.22], [6.09, 3.02, 15.3], [3.78, 5.22, 15.31], [-0.41, 4.89, 15.38], [1.62, 5.31, 15.47], [7.31, 1.29, 15.47], [1.9, 3.25, 15.56], [0.82, 7.31, 15.62], [0.82, 0.73, 15.63], [4.06, 3.16, 15.71], [3.66, 8.03, 16.88], [6.9, 4.16, 16.96], [-2.17, 6.26, 16.96], [3.51, 1.68, 17.13], [4.26, 6.03, 17.21], [1.42, 2.01, 17.21], [-0.67, 2.34, 17.28], [1.62, 7.89, 17.45], [2.17, 5.8, 17.45], [4.86, 4.02, 17.53], [7.31, 0.86, 18.7], [2.02, 3.29, 18.78], [-0.82, 4.74, 18.79], [0.94, 0.77, 18.86], [-1.62, 6.74, 18.95], [4.06, 2.73, 18.95], [0.41, 7.17, 19.04], [4.74, 6.84, 19.1], [5.27, 1.0, 19.11], [1.22, 5.17, 19.19], [5.01, 3.92, 20.36], [1.22, 2.15, 20.44], [7.58, 1.97, 20.44], [2.43, 6.17, 20.61], [4.26, 0.0, 20.69], [-1.42, 4.02, 20.69], [3.25, 1.86, 20.76], [4.46, 5.88, 20.93], [-1.9, 6.07, 20.93], [0.67, 4.12, 21.01], [4.45, 2.87, 22.15], [0.4, 7.05, 22.27], [0.94, 1.19, 22.28], [5.27, 0.86, 22.34], [7.29, 1.28, 22.38], [1.64, 5.31, 22.39], [4.75, 7.27, 22.5], [6.5, 3.29, 22.57], [3.65, 4.75, 22.55], [-1.64, 7.17, 22.64], [0.83, 4.01, 23.84], [4.05, 0.11, 23.9], [3.47, 2.15, 23.85], [6.36, 5.69, 24.06], [1.39, 1.97, 24.17], [4.24, 6.03, 24.18], [2.16, 6.38, 24.19], [-1.23, 3.87, 24.39], [7.83, 1.79, 24.37], [-0.81, 8.0, 24.56], [1.66, 4.88, 25.55], [4.95, 7.34, 25.78], [4.91, 0.65, 25.8], [3.69, 4.65, 25.44], [3.97, 2.69, 25.77], [-1.62, 6.66, 25.83], [5.98, 3.14, 25.85], [1.91, 2.79, 26.03], [-0.41, 4.95, 26.06], [6.83, 1.2, 26.02], [2.4, 7.74, 38.28], [0.98, 5.73, 37.18], [2.4, 7.74, 35.76], [0.97, 5.73, 34.42], [2.4, 7.74, 33.11], [0.98, 5.73, 31.77], [2.44, 7.73, 30.38], [1.09, 5.73, 29.04], [2.18, 7.79, 27.81], [2.4, 3.72, 38.28], [0.98, 1.71, 37.18], [2.4, 3.73, 35.76], [0.97, 1.71, 34.42], [2.4, 3.72, 33.11], [0.96, 1.72, 31.78], [2.44, 3.69, 30.43], [0.88, 1.69, 29.07], [2.29, 3.61, 27.91], [-0.44, 7.74, 38.28], [-1.86, 5.73, 37.18], [-0.44, 7.74, 35.76], [-1.87, 5.73, 34.42], [-0.44, 7.74, 33.11], [-1.86, 5.73, 31.79], [-0.47, 7.76, 30.5], [-1.86, 5.76, 29.09], [-0.42, 7.78, 27.99], [-0.44, 3.72, 38.28], [6.66, 1.71, 37.18], [-0.44, 3.73, 35.76], [6.66, 1.71, 34.42], [-0.44, 3.72, 33.11], [6.65, 1.72, 31.79], [-0.44, 3.74, 30.44], [6.7, 1.7, 29.04], [-0.4, 3.82, 27.88], [5.24, 7.74, 38.28], [3.82, 5.73, 37.18], [5.24, 7.74, 35.76], [3.82, 5.73, 34.42], [5.24, 7.74, 33.11], [3.81, 5.72, 31.78], [5.22, 7.71, 30.4], [3.81, 5.67, 29.03], [5.19, 7.7, 27.87], [5.24, 3.72, 38.28], [3.82, 1.71, 37.18], [5.24, 3.73, 35.76], [3.82, 1.71, 34.42], [5.24, 3.72, 33.11], [3.83, 1.72, 31.78], [5.22, 3.76, 30.41], [3.88, 1.77, 29.08], [5.47, 3.72, 27.88]], "relaxed_positions_A": [[5.07, 3.94, 6.52], [1.15, 2.23, 6.78], [7.68, 1.97, 6.61], [2.6, 6.44, 6.74], [1.4, 8.0, 6.96], [7.05, 4.0, 6.95], [3.16, 1.71, 6.76], [4.49, 5.79, 7.11], [-1.93, 6.01, 7.11], [0.7, 4.11, 7.09], [4.39, 2.84, 8.12], [0.42, 7.02, 8.35], [0.93, 1.19, 8.43], [5.23, 0.88, 8.41], [7.3, 1.27, 8.51], [1.64, 5.3, 8.43], [4.75, 7.26, 8.67], [6.46, 3.25, 8.71], [3.64, 4.73, 8.66], [-1.66, 7.12, 8.76], [0.83, 4.02, 9.92], [4.04, 0.14, 10.05], [3.5, 2.23, 9.99], [6.35, 5.68, 10.2], [1.42, 2.01, 10.29], [4.25, 6.02, 10.28], [2.17, 6.35, 10.32], [-1.21, 3.86, 10.51], [7.85, 1.78, 10.52], [-0.8, 8.02, 10.59], [1.62, 4.88, 11.74], [4.86, 7.31, 11.82], [4.86, 0.72, 11.83], [3.78, 4.79, 11.9], [4.06, 2.73, 11.99], [-1.62, 6.74, 11.99], [6.09, 3.15, 12.08], [1.9, 2.82, 12.14], [-0.41, 5.01, 12.15], [6.9, 1.15, 12.23], [-0.67, 7.93, 13.4], [4.06, 6.17, 13.48], [1.9, 5.99, 13.48], [-0.41, 2.16, 13.65], [-1.42, 4.02, 13.73], [4.26, 0.0, 13.73], [6.09, 5.88, 13.8], [1.62, 1.87, 13.97], [3.78, 2.05, 13.97], [6.35, 0.1, 14.05], [-1.22, 6.89, 15.22], [6.09, 3.02, 15.3], [3.78, 5.22, 15.31], [-0.41, 4.89, 15.38], [1.62, 5.31, 15.47], [7.31, 1.29, 15.47], [1.9, 3.25, 15.56], [0.82, 7.31, 15.62], [0.82, 0.73, 15.63], [4.06, 3.16, 15.71], [3.66, 8.03, 16.88], [6.9, 4.16, 16.96], [-2.17, 6.26, 16.96], [3.51, 1.68, 17.13], [4.26, 6.03, 17.21], [1.42, 2.01, 17.21], [-0.67, 2.34, 17.28], [1.62, 7.89, 17.45], [2.17, 5.8, 17.45], [4.86, 4.02, 17.53], [7.31, 0.86, 18.7], [2.02, 3.29, 18.78], [-0.82, 4.74, 18.79], [0.94, 0.77, 18.86], [-1.62, 6.74, 18.95], [4.06, 2.73, 18.95], [0.41, 7.17, 19.04], [4.74, 6.84, 19.1], [5.27, 1.0, 19.11], [1.22, 5.17, 19.19], [5.01, 3.92, 20.36], [1.22, 2.15, 20.44], [7.58, 1.97, 20.44], [2.43, 6.17, 20.61], [4.26, 0.0, 20.69], [-1.42, 4.02, 20.69], [3.25, 1.86, 20.76], [4.46, 5.88, 20.93], [-1.9, 6.07, 20.93], [0.67, 4.12, 21.01], [4.46, 2.88, 22.17], [0.4, 7.05, 22.26], [0.94, 1.19, 22.28], [5.27, 0.86, 22.33], [7.3, 1.28, 22.39], [1.64, 5.3, 22.4], [4.75, 7.27, 22.49], [6.5, 3.29, 22.56], [3.66, 4.75, 22.55], [-1.64, 7.17, 22.66], [0.83, 4.0, 23.82], [4.05, 0.11, 23.91], [3.47, 2.14, 23.85], [6.36, 5.69, 24.06], [1.4, 1.98, 24.19], [4.24, 6.04, 24.21], [2.17, 6.38, 24.19], [-1.23, 3.86, 24.39], [7.83, 1.79, 24.38], [-0.82, 7.99, 24.56], [1.65, 4.88, 25.55], [4.96, 7.35, 25.79], [4.91, 0.65, 25.8], [3.7, 4.63, 25.43], [3.96, 2.67, 25.79], [-1.62, 6.63, 25.84], [5.98, 3.14, 25.85], [1.91, 2.81, 26.02], [-0.4, 4.92, 26.04], [6.83, 1.21, 26.04], [2.39, 7.77, 38.26], [0.97, 5.76, 37.17], [2.39, 7.78, 35.74], [0.96, 5.76, 34.41], [2.39, 7.77, 33.09], [0.97, 5.77, 31.76], [2.43, 7.76, 30.39], [1.01, 5.79, 29.06], [2.16, 7.82, 27.81], [2.39, 3.75, 38.26], [0.97, 1.74, 37.17], [2.39, 3.76, 35.74], [0.96, 1.75, 34.41], [2.39, 3.76, 33.09], [0.95, 1.75, 31.76], [2.41, 3.73, 30.44], [0.88, 1.74, 29.09], [2.26, 3.66, 27.92], [-0.45, 7.77, 38.26], [-1.87, 5.76, 37.17], [-0.45, 7.78, 35.74], [-1.88, 5.76, 34.41], [-0.46, 7.77, 33.09], [-1.88, 5.76, 31.77], [-0.49, 7.75, 30.5], [-1.85, 5.78, 29.1], [-0.45, 7.85, 27.98], [-0.45, 3.75, 38.26], [6.65, 1.74, 37.17], [-0.45, 3.76, 35.74], [6.65, 1.75, 34.41], [-0.46, 3.76, 33.09], [6.63, 1.74, 31.77], [-0.43, 3.79, 30.45], [6.65, 1.75, 29.05], [-0.41, 3.82, 27.88], [5.23, 7.77, 38.26], [3.81, 5.76, 37.17], [5.23, 7.78, 35.74], [3.81, 5.76, 34.41], [5.23, 7.77, 33.09], [3.81, 5.76, 31.76], [5.22, 7.74, 30.41], [3.8, 5.73, 29.07], [5.23, 7.76, 27.87], [5.23, 3.75, 38.26], [3.81, 1.74, 37.17], [5.23, 3.76, 35.74], [3.81, 1.75, 34.41], [5.23, 3.76, 33.09], [3.83, 1.75, 31.76], [5.21, 3.77, 30.41], [3.87, 1.81, 29.07], [5.45, 3.76, 27.85]], "largest_force_eV_per_A": 0.009}, "run_times": ["structure search with the learned potential PET-MAD and D3 (174 atoms): 412 s on 16 vCPUs (AMD EPYC).", "r²SCAN+rVV10 potentials and edges of a bulk crystal in our DFT code (40 atoms): 10 s on 16 vCPUs (Intel Xeon).", "HSE06 band edges of a bulk crystal in our DFT code (40 atoms): 41 s on 60 vCPUs (AMD EPYC).", "r²SCAN+rVV10 relaxation of a slab in our DFT code, 5 runs (54 to 174 atoms): 43 to 1,018 s each on 16 vCPUs (AMD EPYC, Intel Xeon).", "r²SCAN+rVV10 single point of a slab in our DFT code, 2 runs (174 atoms): 234 to 241 s each on 60 vCPUs (AMD EPYC, Intel Xeon).", "r²SCAN+rVV10 single point of a slab in our DFT code, 3 runs (54 to 120 atoms): 24 to 106 s each on 16 vCPUs (AMD EPYC)."]}